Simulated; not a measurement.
{"formula": "Ga2SbTe4", "space_group": "P4/nnc", "property": "effective masses", "method": {"name": "r²SCAN+rVV10 without spin–orbit coupling or phonons, as the bare bands' conductivity masses, averaged over each edge's carriers at 300 K", "program": "The DFT code and BoltzTraP2 26.3.1", "known_error": "In our tests against HSE06 with spin–orbit coupling, r²SCAN's mean masses were 8% off for the electrons of 12 semiconductors and 13% off for the holes of nine, which were mostly too light."}, "notes": ["A carrier's mass is the harmonic mean over directions.", "The distance to the next band is the least at one k-point, among the states within 0.1 eV of the edge.", "Spin–orbit coupling on its heavy atoms can change the masses markedly.", "Spin–orbit coupling splits a degenerate valence top, and can make the holes' density-of-states mass lighter.", "The remaining notes are on the crystal's structure and ground state.", "Without spin–orbit coupling, a narrow gap in r²SCAN+rVV10 of a compound of Sb, Te, Hg or Tl can be too wide as well as too narrow."], "structure": {"origin_choice": 2, "cell": {"a": 8.197, "c": 13.429}, "sites": [["Ga", "4c", 0.25, 0.75, 0.75], ["Ga", "4d", 0.25, 0.75, 0], ["Sb", "4e", 0.25, 0.25, 0.1361], ["Te", "16k", 0.0677, 0.5817, 0.126]], "relaxed_in": "r²SCAN+rVV10", "starting_structure": "a guess, made by putting other elements into another crystal's structure, and relaxing or resizing it with learned potentials"}, "values": {"electron_mass_mₑ": 0.28, "electron_masses_by_direction_mₑ": {"in the ab plane": 0.37, "along c": 0.19}, "electron_density_of_states_mass_mₑ": 0.42, "effective_density_of_conduction_states_at_300_K_per_cm3": 6.9e+18, "conduction_bottom_at": "A", "distance_to_the_next_conduction_band_eV": 0.0, "hole_mass_mₑ": 0.55, "hole_masses_by_direction_mₑ": {"in the ab plane": 0.41, "along c": 1.8}, "hole_density_of_states_mass_mₑ": 1.2, "effective_density_of_valence_states_at_300_K_per_cm3": 3.1e+19, "valence_top_at": "M", "distance_to_the_next_valence_band_eV": 0.0}, "ground_state": {"method": "r²SCAN+rVV10", "program": "dft", "energy_above_hull_meV_per_atom": 3, "magnetic_order": "none"}, "notes_on_the_results": {"notes": ["Two bands meet at the conduction bottom, to within 5 meV.", "Two bands meet at the valence top, to within 5 meV."]}, "run_times": {"this_property": ["r²SCAN+rVV10 single point with band energies, 6 runs (28 atoms, 18 k-points): from 10 s (bands at 12 k-points) to 1.8 min (bands at 238 k-points) on 16 vCPUs (AMD EPYC), summing to 7.3 min.", "r²SCAN+rVV10 single point with band energies (28 atoms, 18 k-points, bands at 1 k-point): 26 s on 4 vCPUs (Intel Xeon).", "BoltzTraP2, band interpolation and Boltzmann transport (28 atoms, 8 bands, 557 irreducible k-points): 8 s on 4 vCPUs (AMD EPYC).", "Together these used 2.0 vCPU-hours."]}}